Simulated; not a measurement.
{"material": "amorphous Si₅₂Al₃₇Sc₁₁ oxide", "family": "silicate, aluminate and oxynitride glasses", "design": {"Al": 37, "Mg": 0, "Sr": 0, "La": 0, "Y": 0, "Sc": 11, "Ta": 0, "Ti": 0, "nitrogen": 0}, "nominal_atomic_percent": {"Si": 18.84, "Al": 13.41, "Sc": 3.99, "O": 63.77}, "method": "One small cell of this glass, which a learned potential quenched from the melt. r²SCAN in the DFT code relaxed the atoms without spin, in a cell whose volume the potential had set, and HSE06 was run on the result. A gap lies between a cell's highest filled and lowest empty levels at Γ, so tail and defect states count. The formation energy is from the elements' crystals and O₂ and N₂ molecules, with no correction. The quench is many orders of magnitude faster than any real melt's, and the glass has no hydrogen or pores, so a deposited film may be denser or lighter. This composition may crystallise or unmix when it is really melted.", "check_against_measurements": "None of these values has been checked against measurements.", "atoms_in_the_cell": {"Al": 11, "O": 51, "Sc": 3, "Si": 15}, "shows_crystalline_order": false, "formation_energy_ev_per_atom": -3.032, "r2scan_gap_ev": 4.088, "hse06_gap_ev": 5.479, "relaxation": {"converged": true, "steps": 13, "energy_change_ev": -0.276, "largest_force_left_ev_per_angstrom": 0.076}, "structure_from_the_learned_potential": {"cubic_cell_side_angstrom": 10.28, "positions_angstrom": {"Al": [[9.792, 8.364, 6.89], [0.141, 7.837, 10.055], [4.376, 4.366, 6.544], [5.748, 2.41, 1.036], [8.566, 9.7, 9.529], [3.567, 1.6, 3.108], [5.876, 8.201, 9.869], [2.808, 1.673, 0.09], [4.641, 1.145, 5.966], [7.445, 0.166, 6.225], [6.48, 5.574, 1.483]], "O": [[7.689, 5.291, 9.945], [5.357, 5.784, 2.889], [3.568, 2.972, 9.475], [7.469, 1.467, 5.035], [5.426, 4.78, 8.517], [3.011, 0.581, 5.955], [5.003, 1.658, 4.218], [6.606, 2.116, 9.826], [9.379, 0.951, 2.089], [8.183, 8.782, 6.189], [0.345, 6.744, 6.68], [0.682, 9.573, 6.512], [8.008, 6.013, 2.208], [7.076, 9.329, 10.233], [9.353, 3.528, 0.793], [1.756, 7.858, 9.429], [2.579, 7.852, 2.237], [1.203, 1.979, 0.717], [9.999, 4.637, 8.676], [1.516, 5.165, 4.677], [10.188, 6.2, 0.298], [4.065, 4.596, 4.689], [7.82, 5.452, 7.384], [2.758, 5.014, 2.363], [4.124, 1.748, 1.396], [5.74, 9.927, 6.201], [8.42, 8.603, 2.98], [0.588, 9.296, 3.153], [3.028, 8.7, 7.42], [9.724, 9.12, 0.724], [5.664, 6.807, 0.596], [2.494, 0.232, 9.437], [6.732, 2.321, 2.454], [4.897, 2.704, 6.676], [9.748, 4.398, 6.0], [9.103, 1.252, 9.83], [2.465, 2.791, 3.704], [6.964, 6.819, 4.49], [3.273, 5.55, 9.942], [5.435, 5.875, 6.035], [8.295, 2.948, 7.841], [2.447, 8.5, 4.85], [5.405, 4.183, 0.739], [4.237, 8.63, 9.76], [2.919, 4.949, 7.305], [7.839, 0.446, 7.972], [6.594, 3.977, 4.466], [9.569, 6.545, 4.298], [9.458, 8.414, 8.652], [6.382, 7.286, 8.353], [2.99, 0.026, 3.031]], "Sc": [[6.32, 7.807, 6.247], [3.716, 6.474, 1.522], [1.804, 5.839, 8.449]], "Si": [[8.981, 4.316, 7.389], [5.694, 5.369, 4.439], [2.653, 4.376, 3.813], [7.82, 1.82, 8.867], [2.891, 9.026, 9.029], [0.201, 5.741, 5.362], [2.184, 8.975, 3.296], [8.253, 7.015, 3.452], [2.259, 9.466, 6.169], [9.322, 4.908, 10.208], [4.333, 4.34, 9.714], [9.555, 9.594, 2.304], [6.77, 5.718, 8.59], [6.527, 2.373, 4.055], [9.908, 1.956, 0.885]]}}, "structure_relaxed_by_dft": {"cubic_cell_side_angstrom": 10.28, "positions_angstrom": {"Al": [[9.83, 8.342, 6.912], [0.248, 7.896, 10.105], [4.379, 4.257, 6.69], [5.736, 2.399, 1.035], [8.629, 9.713, 9.537], [3.564, 1.446, 3.102], [5.894, 8.217, 9.929], [2.831, 1.699, 0.049], [4.638, 1.085, 5.975], [7.457, 0.134, 6.244], [6.406, 5.69, 1.628]], "O": [[7.713, 5.375, 9.933], [5.27, 5.77, 3.03], [3.652, 2.996, 9.469], [7.491, 1.393, 5.017], [5.438, 4.789, 8.544], [3.008, 0.54, 5.888], [4.993, 1.581, 4.224], [6.586, 2.13, 9.811], [9.425, 1.081, 2.063], [8.214, 8.787, 6.297], [0.387, 6.713, 6.663], [0.698, 9.55, 6.502], [7.938, 6.183, 2.273], [7.182, 9.261, 10.275], [9.36, 3.603, 0.747], [1.853, 7.883, 9.439], [2.344, 7.723, 2.228], [1.221, 2.077, 0.644], [9.981, 4.692, 8.633], [1.411, 5.05, 4.612], [10.248, 6.235, 0.282], [3.901, 4.32, 4.752], [7.782, 5.487, 7.358], [2.768, 4.84, 2.382], [4.105, 1.751, 1.391], [5.757, 9.894, 6.225], [8.568, 8.754, 2.944], [0.71, 9.561, 3.162], [3.043, 8.69, 7.389], [9.872, 9.241, 0.72], [5.55, 6.878, 0.722], [2.481, 0.279, 9.366], [6.745, 2.189, 2.42], [4.913, 2.613, 6.746], [9.659, 4.415, 5.956], [9.11, 1.305, 9.808], [2.35, 2.58, 3.639], [6.978, 7.31, 4.462], [3.279, 5.562, 9.969], [5.414, 5.721, 5.939], [8.243, 2.988, 7.828], [2.411, 8.438, 4.829], [5.423, 4.22, 0.815], [4.337, 8.822, 9.68], [2.909, 4.938, 7.328], [7.827, 0.466, 7.988], [6.491, 3.832, 4.397], [9.55, 6.633, 4.315], [9.543, 8.423, 8.687], [6.354, 7.295, 8.385], [3.252, 10.069, 2.947]], "Sc": [[6.337, 7.809, 6.193], [3.584, 6.398, 1.611], [1.84, 5.902, 8.432]], "Si": [[8.945, 4.352, 7.37], [5.387, 5.024, 4.448], [2.516, 4.162, 3.796], [7.804, 1.84, 8.86], [2.95, 9.079, 8.984], [0.158, 5.737, 5.327], [2.209, 8.927, 3.278], [8.255, 7.222, 3.481], [2.261, 9.429, 6.133], [9.332, 4.983, 10.169], [4.367, 4.372, 9.776], [9.676, 9.745, 2.29], [6.775, 5.752, 8.596], [6.524, 2.223, 4.014], [9.935, 2.04, 0.835]]}}, "run_times": ["a learned potential's quench at 7 K/ps in LAMMPS, 4 melts to a run, 4 runs (400 to 403 atoms): 4,934 to 4,991 s each on 4 vCPUs (AMD EPYC).", "a learned potential's quench of 6 small cells in LAMMPS (80 atoms): 212 s on 4 vCPUs (AMD EPYC).", "r²SCAN relaxation, 6 runs (80 atoms): 25 to 74 s each on 16 vCPUs (AMD EPYC, Intel Xeon).", "r²SCAN single point, 6 runs (80 atoms): 6 to 15 s each on 16 vCPUs (AMD EPYC, Intel Xeon).", "HSE06 single point, 6 runs (80 atoms): 13 to 32 s each on 16 vCPUs (AMD EPYC, Intel Xeon)."]}